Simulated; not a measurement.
{"formula": "K4SrP2S8", "space_group": "Ibam", "property": "orbital make-up of the electronic states", "method": {"name": "r²SCAN+rVV10, with Löwdin's projections of the states", "program": "our DFT code", "known_error": "In our tests on 61 crystals, our DFT code and VASP agreed within 0.05 eV on a centre and 1 point on a share nine times in ten, but another choice of orbitals often changes a share by 10 to 60% of itself, and typically moves a centre by 0.1 eV, or by 0.3 for an early metal's d and 0.7 for a metal's p."}, "notes": ["Our DFT code projects the states on free atoms' orbitals, made orthogonal by Löwdin's method, and our own script averages over energy, so counts and shares are approximate.", "A shell's centre is the mean energy of the middle 80% of its filled states, over all its element's atoms, and its marks are the means around their 10% and 90% points. Its count includes its share of the bonds, so a formally empty shell has one too.", "Energies are from the valence-band top, and states are counted down to −17 eV. A shell may have gaps between its marks, so its centre is a mean and needn't be a level. Weight in a distant band can pull a mark far out, and the centre too.", "The shares of the highest filled and the lowest empty state are means over any states that are degenerate with them. Those within 0.3 eV can differ, since a flatter band nearby can outweigh that state.", "The empty d shell of Sr is projected on for the shares, and not for the counts.", "The d shell of Sr is wide enough to take in part of the neighbours' states, so its weight in the filled states can be too high.", "The remaining notes are on the crystal's structure and ground state.", "The gap in r²SCAN+rVV10 is typically 20 to 30% too narrow, by our tests."], "caution": "Some of these results are doubtful; see the notes after them.", "structure": {"cell": {"a": 8.764, "b": 18.059, "c": 9.697}, "sites": [["K", "8g", 0, 0.244, 0.25], ["K", "8j", 0.1246, 0.4179, 0], ["Sr", "4a", 0, 0, 0.25], ["P", "8j", 0.207, 0.1298, 0], ["S", "8j", 0.0233, 0.8932, 0], ["S", "8j", 0.2468, 0.2405, 0], ["S", "16k", 0.1987, 0.4185, 0.3299]], "relaxed_in": "r²SCAN+rVV10", "starting_structure": "a guess, made by putting other elements into another crystal's structure, and relaxing or resizing it with learned potentials"}, "values": {"filled_shells": {"K 3p": {"electrons_per_atom": 6.0, "centre_eV": -13.02, "lower_mark_eV": -13.3, "upper_mark_eV": -12.7}, "P 3p": {"electrons_per_atom": 2.8, "centre_eV": null, "lower_mark_eV": null, "upper_mark_eV": -4.2}, "S 3p": {"electrons_per_atom": 4.9, "centre_eV": -1.85, "lower_mark_eV": -5.2, "upper_mark_eV": -0.3}}, "shares_within_0.3_eV_of_the_valence_band_top_percent": {"S 3p": 96, "Sr 4d": 2, "the rest": 2}, "shares_within_0.3_eV_of_the_conduction_band_bottom_percent": {"S 3p": 40, "Sr 4d": 12, "P 3p": 3, "the rest": 45}, "shares_of_the_highest_filled_state_percent": {"S 3p": 98, "Sr 4d": 1, "the rest": 2}, "shares_of_the_lowest_empty_state_percent": {"S 3p": 43, "Sr 4d": 4, "P 3p": 1, "the rest": 53}}, "ground_state": {"method": "r²SCAN+rVV10", "program": "our DFT code", "energy_above_hull_meV_per_atom": 0, "magnetic_order": "none"}, "notes_on_the_results": {"notes": ["Part of P 3p lies far down, among the s bands, which pull its lower mark down to −12.4 eV, and can pull its centre too, which comes out at −7.39 eV, so neither is given as a value.", "The highest energy at which K 3p holds most of the states is −12.78 eV, and the next band begins 0.40 eV above that.", "The rest of the states lies in shells that aren't named, such as most elements' outer s, or in no orbital, as between the atoms. At the conduction-band bottom it is so large that the named shells are a poor description. Most metals' empty p shells aren't projected on, so their neighbours' counts and shares take in part of that weight."]}, "run_times": {"this_property": ["Our DFT code, r²SCAN+rVV10 single point with density of states, 2 runs (30 atoms, 4×4×4 k-mesh, 7×7×7 k-mesh for the density of states): 81 s to 2.2 min each on 16 vCPUs (Intel Xeon).", "Of these, the runs added for the analysis of the shells (methods run: r²SCAN+rVV10) used 22 vCPU-minutes.", "Of these, the runs added for the analysis of the band edges (methods run: r²SCAN+rVV10) used 35 vCPU-minutes.", "A calculation may also rest on runs that weren't added for it."]}}